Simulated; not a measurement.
{"material": "Pbca HfO₂(010) on I4₁/a AgTcO₄(001)", "family": "junctions of semiconductors and insulators", "design": {"substrate": "AgTcO4", "film": "HfO2 Pbca", "fit": 1}, "method": "One abrupt interface between two stoichiometric slabs in vacuum, at 0 K, with the film strained to the substrate. Indices are on the axes of each space group's standard setting. Each crystal was relaxed beforehand in r²SCAN+rVV10 in VASP. The learned potential PET-MAD ranked its faces and endings, and with D3 chose the arrangement, and but for magnetic metals and some other magnets set the film's thinning and inner displacements and each slab's far face, which DFT holds as they are. r²SCAN+rVV10 in our DFT code (PAW, 480 eV, dipole correction) relaxed up to 6 Å on each side of the interface, and the same atoms of each slab alone, for up to three pairs of endings. The values are those of the pair with the highest work of separation less the cost of its two cuts, which is the potential's less what the bare slabs gain in DFT. Band edges are those of the unstrained bulk crystals in HSE06, plus any spin–orbit shift from r²SCAN in VASP, lined up by the atoms' potentials in each slab's middle, and followed to the interface along any field there.", "check_against_measurements": {"summary": "The valence offsets were compared with published measurements on 103 pairs, whatever face was measured, and the conduction offsets on 40, many of them derived from measured gaps. They were 0.91 and 0.93 eV off (root mean square). Half of the valence offsets were within 0.38 eV, but 19 missed by over 1 eV, and the worst by 3.9 eV. Sorted afterwards, those with a face that is said to be made neutral by a partly filled plane, or with a warning of a field, did no better than predicting no change, and those with a gap of over 6 eV were about 1.2 eV off. The work and the dipole are unchecked. About a fifth of the library was added after this comparison: most of its magnets, ordered alloys and semimetals, every crystal of over 24 atoms, and those with Pr, Nd or a noble gas.", "properties": {"valence offset": {"bar": "missed, with a mean error in a change of 0.92 eV, against a bar of 0.35 and 1.76 for predicting no change", "least_change_taken_as_resolved": "0.95 eV"}, "conduction offset": {"bar": "missed, with a mean error in a change of 0.70 eV, against a bar of 0.35 and 1.42 for predicting no change", "least_change_taken_as_resolved": "0.95 eV"}}}, "known_limit": "Our DFT code often warns that a k-mesh, which is shifted off Γ, lacks the crystal's symmetry. For 107 bulk crystals with that warning, the HSE06 gaps were within 0.1 eV of VASP's. Its effect on the slabs is untested.", "warnings": ["Nothing tests how far the two crystals would react in time, or whether this interface could be grown. Other faces, endings or oxygen contents can give very different values."], "substrate": {"formula": "AgTcO4", "space_group": "I4_1/a", "lattice_lengths_A": [5.227, 5.227, 11.446], "face": "(001)", "cells_in_the_ending": 1, "outer_planes_before_relaxing": "O₂, AgTc at 1.0 Å, O₂ at 1.9 Å, O₂ at 2.9 Å", "on_the_relaxed_bare_face": "each element's outermost atom lies at a depth of 0.0 Å for O, 1.0 Å for Tc and 1.1 Å for Ag", "hse06_gap_eV": 2.52, "r2scan_rvv10_gap_without_spin_orbit_coupling_eV": 1.58, "spin_orbit_coupling_included": true, "bare_ionisation_energy_eV": 7.94, "bare_electron_affinity_eV": 5.42}, "film": {"formula": "HfO2", "space_group": "Pbca", "lattice_lengths_A": [5.037, 9.968, 5.214], "face": "(010)", "cells_in_the_ending": 1, "outer_planes_before_relaxing": "O₂, Hf₂ at 0.9 Å, O₂ at 1.8 Å, O₂ at 2.3 Å", "on_the_relaxed_bare_face": "each element's outermost atom lies at a depth of 0.0 Å for O and 1.0 Å for Hf", "note": "The lattice lengths are the unstrained crystal's, and the bare levels the strained film's.", "hse06_gap_eV": 6.01, "r2scan_rvv10_gap_without_spin_orbit_coupling_eV": 4.88, "spin_orbit_coupling_included": true, "bare_ionisation_energy_eV": 8.92, "bare_electron_affinity_eV": 2.91}, "fit": "1 cell of HfO₂(010) on 1 of AgTcO₄(001), with [100] along [100], in 27.3 Å² and 96 atoms; the film is strained by +3.8% and +0.2% in the plane and −1.5% along its normal", "values": {"valence_offset_eV": -0.45, "conduction_offset_eV": 3.04, "work_of_separation_J_per_m2": 1.76, "shortest_distance_across_A": 2.15, "interface_dipole_eV": 0.54, "alignment": "straddling (type I), with the lower conduction edge in AgTcO₄ and the higher valence edge in AgTcO₄"}, "standard_errors": {}, "definitions": {"valence_offset_eV": "The film's valence edge less the substrate's.", "conduction_offset_eV": "The film's conduction edge less the substrate's.", "work_of_separation_J_per_m2": "The energy to part the interface into two relaxed slabs, with the film still strained.", "shortest_distance_across_A": "The shortest distance between an atom of the substrate and one of the film.", "interface_dipole_eV": "How far joining raises the film's levels against the substrate's, from where a common vacuum level puts them."}, "search": ["the learned potential PET-MAD, with D3's dispersion, relaxed 32 placings, and has a work of separation of 1.75 J/m² for this one", "AgTcO₄ ends, before relaxing and in one cell of its face, in O₂, AgTc at 1.0 Å, O₂ at 1.9 Å, O₂ at 2.9 Å", "HfO₂ ends, before relaxing and in one cell of its face, in O₂, Hf₂ at 0.9 Å, O₂ at 1.8 Å, O₂ at 2.3 Å"], "other_endings": [], "bonding": "shortest distance across 2.15 Å (Hf–O, the film's atom first); contacts within 1.17 times their covalent radii and 0.7 Å of both atoms' shortest: Hf–O 7.3 per nm² at 2.15–2.17 Å, O–Ag 3.7 per nm² at 2.17 Å, O–Tc 3.7 per nm² at 2.22 Å", "structure": {"cell_A": [[5.227, 0.0, 0.0], [0.0, 5.227, 0.0], [0.0, 0.0, 56.0]], "symbols": "O O Ag Tc O O O O Ag Tc O O O O Ag Tc O O O O Ag Tc O O O O Ag Tc O O O O Ag Tc O O O O Ag Tc O O O O Ag Tc O O O O Hf Hf O O O O Hf Hf O O O O Hf Hf O O O O Hf Hf O O O O Hf Hf O O O O Hf Hf O O O O Hf Hf O O O O Hf Hf O O", "substrate_atoms": 48, "positions_from_the_learned_potential_A": [[3.76, 0.84, 6.9], [1.46, 4.39, 6.9], [5.22, 2.61, 7.98], [2.61, 5.23, 7.85], [1.78, 1.2, 8.79], [3.44, 4.03, 8.8], [0.77, 4.01, 9.88], [4.45, 1.23, 9.88], [2.61, 2.61, 10.76], [5.23, 0.0, 10.82], [4.01, 4.47, 11.78], [1.22, 0.76, 11.78], [1.23, 3.34, 12.77], [4.0, 1.88, 12.77], [2.61, 0.0, 13.74], [0.0, 2.61, 13.74], [4.5, 3.84, 14.7], [0.73, 1.39, 14.7], [3.34, 1.39, 15.63], [1.88, 3.84, 15.63], [0.0, 0.0, 16.6], [2.61, 2.61, 16.6], [1.39, 1.88, 17.56], [3.84, 3.34, 17.56], [3.84, 0.73, 18.49], [1.39, 4.5, 18.49], [0.0, 2.61, 19.46], [2.61, 0.0, 19.46], [1.88, 1.23, 20.42], [3.34, 4.0, 20.42], [0.73, 4.0, 21.35], [4.5, 1.23, 21.35], [2.61, 2.61, 22.32], [0.0, 0.0, 22.32], [4.0, 4.5, 23.29], [1.23, 0.73, 23.29], [1.23, 3.34, 24.25], [3.98, 1.88, 24.32], [2.66, 0.0, 25.25], [0.03, 2.6, 25.23], [4.57, 3.83, 26.23], [0.76, 1.36, 26.19], [3.26, 1.38, 27.43], [2.03, 3.8, 27.13], [0.07, 0.02, 27.98], [2.53, 2.66, 28.32], [1.01, 2.44, 29.16], [3.67, 3.54, 29.28], [2.8, 3.49, 49.1], [0.19, 2.77, 49.1], [3.84, 2.18, 48.06], [1.23, 4.08, 48.06], [5.1, 0.42, 47.31], [2.48, 0.61, 47.3], [5.03, 3.15, 46.65], [2.42, 3.11, 46.65], [1.13, 1.58, 45.86], [3.74, 4.68, 45.86], [1.81, 5.1, 44.92], [4.42, 1.16, 44.92], [4.39, 3.79, 44.11], [1.77, 2.47, 44.11], [3.72, 2.02, 43.18], [1.11, 4.24, 43.18], [2.46, 0.45, 42.3], [5.07, 0.58, 42.3], [2.44, 3.2, 41.82], [5.05, 3.06, 41.82], [1.18, 1.63, 40.93], [3.79, 4.63, 40.94], [0.51, 5.09, 40.0], [3.12, 1.16, 40.0], [3.12, 3.77, 39.21], [0.51, 2.48, 39.21], [3.79, 2.02, 38.27], [1.17, 4.24, 38.28], [5.05, 0.45, 37.39], [2.44, 0.58, 37.39], [5.07, 3.2, 36.91], [2.46, 3.06, 36.91], [1.11, 1.63, 36.03], [3.72, 4.63, 36.03], [1.78, 5.09, 35.1], [4.39, 1.17, 35.1], [4.41, 3.76, 34.31], [1.8, 2.49, 34.3], [3.73, 2.05, 33.35], [1.12, 4.21, 33.35], [2.42, 0.49, 32.52], [5.03, 0.53, 32.53], [2.47, 3.23, 31.96], [5.09, 3.03, 31.96], [1.19, 1.53, 31.14], [3.81, 4.74, 31.11], [0.31, 0.02, 30.16], [2.93, 1.02, 30.13]], "relaxed_positions_A": [[3.76, 0.84, 6.9], [1.46, 4.39, 6.9], [5.22, 2.61, 7.98], [2.61, 5.23, 7.85], [1.78, 1.2, 8.79], [3.44, 4.03, 8.8], [0.77, 4.01, 9.88], [4.45, 1.23, 9.88], [2.61, 2.61, 10.76], [5.23, 0.0, 10.82], [4.01, 4.47, 11.78], [1.22, 0.76, 11.78], [1.23, 3.34, 12.77], [4.0, 1.88, 12.77], [2.61, 0.0, 13.74], [0.0, 2.61, 13.74], [4.5, 3.84, 14.7], [0.73, 1.39, 14.7], [3.34, 1.39, 15.63], [1.88, 3.84, 15.63], [0.0, 0.0, 16.6], [2.61, 2.61, 16.6], [1.39, 1.88, 17.56], [3.84, 3.34, 17.56], [3.84, 0.73, 18.49], [1.39, 4.5, 18.49], [0.0, 2.61, 19.46], [2.61, 0.0, 19.46], [1.88, 1.23, 20.42], [3.34, 4.0, 20.42], [0.73, 4.0, 21.35], [4.5, 1.23, 21.35], [2.61, 2.61, 22.32], [0.0, 0.0, 22.32], [4.0, 4.5, 23.29], [1.23, 0.73, 23.29], [1.25, 3.33, 24.17], [3.98, 1.88, 24.27], [2.68, -0.0, 25.24], [0.05, 2.59, 25.17], [4.6, 3.82, 26.17], [0.77, 1.34, 26.12], [3.29, 1.38, 27.36], [2.06, 3.76, 27.02], [0.07, -0.05, 27.88], [2.54, 2.65, 28.26], [0.93, 2.58, 29.02], [3.63, 3.64, 29.18], [2.67, 3.68, 48.93], [0.06, 2.95, 48.93], [3.71, 2.37, 47.89], [1.09, 4.26, 47.89], [4.97, 0.61, 47.14], [2.35, 0.8, 47.13], [4.9, 3.34, 46.48], [2.28, 3.3, 46.48], [1.0, 1.76, 45.69], [3.61, 4.87, 45.69], [1.68, 5.29, 44.75], [4.29, 1.34, 44.75], [4.25, 3.97, 43.94], [1.64, 2.66, 43.94], [3.59, 2.2, 43.01], [0.98, 4.43, 43.01], [2.33, 0.63, 42.13], [4.94, 0.77, 42.13], [2.31, 3.38, 41.65], [4.92, 3.25, 41.65], [1.04, 1.82, 40.76], [3.65, 4.82, 40.77], [0.37, 5.28, 39.83], [2.99, 1.35, 39.83], [2.99, 3.96, 39.04], [0.37, 2.66, 39.04], [3.66, 2.2, 38.1], [1.04, 4.43, 38.11], [4.92, 0.63, 37.22], [2.31, 0.77, 37.22], [4.94, 3.38, 36.74], [2.32, 3.25, 36.74], [0.98, 1.81, 35.86], [3.59, 4.81, 35.86], [1.64, 5.28, 34.92], [4.25, 1.36, 34.93], [4.27, 3.96, 34.13], [1.65, 2.68, 34.13], [3.59, 2.23, 33.2], [0.98, 4.41, 33.18], [2.28, 0.68, 32.34], [4.88, 0.73, 32.36], [2.33, 3.42, 31.78], [4.94, 3.21, 31.8], [1.04, 1.74, 30.98], [3.68, 4.91, 30.94], [0.21, 0.19, 30.02], [2.81, 1.22, 29.94]], "largest_force_eV_per_A": 0.039}, "run_times": ["structure search with the learned potential PET-MAD and D3 (96 atoms): 335 s on 16 vCPUs (AMD EPYC).", "r²SCAN+rVV10 potentials and edges of a bulk crystal in our DFT code, 2 runs (12 to 24 atoms): 7 to 12 s each on 16 vCPUs (AMD EPYC, Intel Xeon).", "HSE06 band edges of a bulk crystal in our DFT code (12 atoms): 22 s on 16 vCPUs (Intel Xeon).", "HSE06 band edges of a bulk crystal in our DFT code (24 atoms): 25 s on 60 vCPUs (AMD EPYC).", "r²SCAN+rVV10 relaxation of a slab in our DFT code, 3 runs (48 to 96 atoms): 37 to 919 s each on 16 vCPUs (AMD EPYC).", "r²SCAN+rVV10 single point of a slab in our DFT code, 3 runs (48 to 96 atoms): 24 to 132 s each on 16 vCPUs (AMD EPYC, Intel Xeon)."]}